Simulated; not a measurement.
{"property": "nucleation of a metal on a surface: a small cluster, flat against heaped", "metal": "Ta", "atoms": 6, "substrate": "Ti(0001)", "series": ["Ta clusters on Ti(0001), by the number of atoms", "Clusters of 6 atoms on Ti(0001), by the metal", "Clusters of 6 Ta atoms, by the substrate"], "slab": "The slab was cut from the bulk crystal, and its lowest 32 atoms are held. Its cell has 64 atoms.", "method": "Plane-wave PAW DFT, with a dipole correction, a 3×3 k-mesh and 0.15 eV of Gaussian smearing, from which the energies are extrapolated to none. PBEsol (cutoff 420 eV) chose the structures. r²SCAN+rVV10 (450 eV) and RPBE (420 eV) relaxed those again wherever they give a value, with no wider search. Each of these has its own lattice constant, with r²SCAN+rVV10's c/a. In the DFT code each final energy had a search for lower electronic states with collinear spins, which doesn't try every magnetic order. There is no spin–orbit, zero-point or thermal term, and no vibrations were calculated. The free atom is in each method's lowest state, which needn't be the real atom's.", "search": "The learned potentials PET-MAD-S v1.6.0 and PET-OMat-S v1.0.0 (with D3) relaxed 220 random, grown and altered starts, and any that split or came within 4.3 Å of its periodic image was dropped. PBEsol at 420 eV on a 2×2 k-mesh shifted off Γ began to relax 13 of their low structures, and went on with 5, of which 3 had the full settings. A potential also chose some of the relaxations' steps, but every structure here ends on DFT's own forces (at most 0.06 eV/Å, or 0.08 in the other relaxed methods). In r²SCAN+rVV10 the lone adatom is a lower one, at another site or spin than the one that is printed, from a separate search for its diffusion in the same cell. The clusters had no such search, so that is left out of the agreement on the binding's sign.", "definitions": "A cluster is heaped if an atom sits on top of others, or stands over 1.2 Å above one and clearly further from the slab, so an upright one counts. Any other is called flat, and can be tilted, puckered or even three-dimensional. Either may be a saddle. One under which a bond of the slab has parted counts apart, as reacted. Reactions, alloying and defects weren't searched for. But for their difference, the energies are of the lower of flat and heaped, and a positive binding is a gain.", "known_errors": "This method missed our own marks against measurements. In r²SCAN+rVV10, dimers' binding on metals had a median error of 47% (0.09 eV; always guessing the measured median gives 34%), too strong in 6 of 14, with the right sign in 10 of 11 changes over 0.1 eV. Lone atoms' binding, nearly all on metals, had a median error of 26% (0.53 eV; always guessing the measured median gives 15%), too strong in 21 of 26, with the right sign in 48 of 62 changes over 0.1 eV. Whether the flat cluster of six is the lower gave the observed wetting in 50 of 59 pairs, and wrongly said 'wets' in 9 and 'does not wet' in 0, while guessing that metals alone are wetted gets 50. No nitride, silica or passivated face was among these. A search of twice the effort from another seed, on 25 random pairs of this sort, ended over 0.1 eV lower for 8 of 129 structures and as much higher for 1 (by at most 1.2 eV, or 11% of that one's binding against free atoms). It found 6 forms that the first hadn't, and missed 3. With a denser mesh (and a metal one layer thicker) or a wider sheet, the binding per atom of 12 clusters of four against free atoms moved by at most 0.09 eV (2%). Heaped less flat moved by at most 0.11 eV (10% of its mean size), but for one case whose new search missed the lowest heap, by 2.0 eV.", "doubts": ["Some of these results are doubtful; see the notes after them."], "energies_eV": {"heaped less flat, for the whole cluster (positive if flat is lower)": {"PBEsol": -0.29, "r²SCAN+rVV10": -0.59, "RPBE": -0.43}, "binding per atom, against lone adatoms": {"PBEsol": 1.2, "r²SCAN+rVV10": 1.18, "RPBE": 1.13}, "binding of the last atom, against a lone adatom": {"PBEsol": 1.41, "r²SCAN+rVV10": 1.56, "RPBE": 1.41}, "energy per atom over the bulk metal": {"PBEsol": 0.87, "r²SCAN+rVV10": 1.12, "RPBE": 0.82}, "binding per atom, against free atoms": {"PBEsol": 8.06, "r²SCAN+rVV10": 7.19, "RPBE": 6.65}, "binding against two clusters, of 4 and 2 atoms": {"PBEsol": 1.63, "r²SCAN+rVV10": 2.04, "RPBE": 1.76}, "binding against two clusters, of 3 and 3 atoms": {"PBEsol": 0.82, "r²SCAN+rVV10": 1.14, "RPBE": 0.84}}, "agreement_on_the_sign": {"heaped less flat, for the whole cluster (positive if flat is lower)": "all 3 methods agree", "binding per atom, against lone adatoms": "all 2 methods agree"}, "structures_in_PBEsol": {"surface_cell_ang": [[11.6, 0.0], [5.8, 10.05]], "flat": {"shape": "planar", "raised_atoms": 0, "distances_between_neighbours_ang": [2.53, 2.6, 2.68, 2.73, 2.78, 2.8, 2.81, 2.96], "each_atom's_nearest_in_the_slab_ang": ["Ti 2.56, Ti 2.69, Ti 2.87, Ti 2.91", "Ti 2.53, Ti 2.69, Ti 2.84", "Ti 2.64, Ti 2.86, Ti 2.98", "Ti 2.50, Ti 2.71", "Ti 2.59, Ti 2.62, Ti 2.91, Ti 2.94", "Ti 2.65, Ti 2.76, Ti 2.87"], "heights_over_the_clean_slab's_highest_atom_but_H_ang": [1.96, 2.04, 2.18, 1.94, 2.02, 2.23], "largest_move_of_a_slab_atom_but_H_ang": 0.44, "atoms'_Hirshfeld_moments_muB": [0.0, 0.0, 0.0, 0.0, 0.0, 0.0], "moment_of_the_cell_muB": 10.5, "work_function_eV": 3.71, "binding_within_the_cluster_lifted_off_and_frozen_eV": 24.37, "binding_of_that_frozen_cluster_to_the_slab_eV": 23.72, "distance_to_its_periodic_image_ang": 6.3, "atoms_from_its_middle_ang": ["Ta -2.18 -1.85 -0.10", "Ta -1.58 1.96 -0.03", "Ta 0.05 -0.29 0.12", "Ta 2.65 0.70 -0.12", "Ta 0.20 -3.08 -0.04", "Ta 0.87 2.56 0.17"], "nearest_slab_atoms_ang": ["Ti 3.88 0.63 -2.30", "Ti -2.03 0.36 -1.93", "Ti -3.59 -1.97 -2.24", "Ti 0.93 -4.35 -2.18", "Ti -0.53 -1.83 -2.22", "Ti 0.85 0.84 -2.13", "Ti 2.45 3.06 -1.90", "Ti -0.51 3.25 -2.12", "Ti -3.28 3.00 -2.04", "Ti 2.16 -1.67 -1.71", "Ti -1.83 -4.19 -1.80"]}, "heaped": {"shape": "three-dimensional", "raised_atoms": 1, "distances_between_neighbours_ang": [2.62, 2.62, 2.66, 2.68, 2.7, 2.7, 2.71, 2.76, 2.82, 2.88], "each_atom's_nearest_in_the_slab_ang": ["Ti 2.55, Ti 2.74, Ti 2.90", "Ti 2.96", "Ti 2.51, Ti 2.72, Ti 2.88", "Ti 2.66, Ti 2.68, Ti 3.02", "Ti 2.57, Ti 2.68", "Ti 2.65, Ti 2.66, Ti 3.02"], "heights_over_the_clean_slab's_highest_atom_but_H_ang": [2.2, 3.39, 2.19, 2.1, 1.99, 2.11], "largest_move_of_a_slab_atom_but_H_ang": 0.54, "atoms'_Hirshfeld_moments_muB": [0.0, 0.0, 0.0, 0.0, 0.0, 0.0], "moment_of_the_cell_muB": 10.9, "work_function_eV": 3.63, "binding_within_the_cluster_lifted_off_and_frozen_eV": 27.77, "binding_of_that_frozen_cluster_to_the_slab_eV": 20.61, "distance_to_its_periodic_image_ang": 7.2, "atoms_from_its_middle_ang": ["Ta 1.62 1.69 -0.13", "Ta -0.02 0.02 1.05", "Ta -2.28 -0.54 -0.14", "Ta -0.25 -2.32 -0.23", "Ta -1.16 2.11 -0.34", "Ta 2.10 -0.97 -0.22"], "nearest_slab_atoms_ang": ["Ti -3.01 0.59 -2.26", "Ti 0.94 2.86 -2.29", "Ti -1.78 3.07 -2.64", "Ti 2.60 0.48 -2.38", "Ti -1.77 -2.00 -2.38", "Ti 1.23 -2.12 -2.45", "Ti -0.12 0.20 -1.90", "Ti -0.31 -4.56 -2.34", "Ti 4.10 -2.01 -2.33", "Ti -4.53 -1.84 -2.19", "Ti 3.93 2.97 -2.22"]}}, "lone_adatom": {"binding_against_the_free_atom_eV": {"PBEsol": 6.87, "r²SCAN+rVV10": 6.0, "RPBE": 5.52}, "in_PBEsol": {"each_atom's_nearest_in_the_slab_ang": ["Ti 2.36, Ti 2.68, Ti 2.70"], "heights_over_the_clean_slab's_highest_atom_but_H_ang": [1.72], "largest_move_of_a_slab_atom_but_H_ang": 0.42, "atoms'_Hirshfeld_moments_muB": [0.6], "moment_of_the_cell_muB": 14.7, "work_function_eV": 4.19}}, "free_atom's_unpaired_electrons": {"PBEsol": 3.0, "r²SCAN+rVV10": 3.0, "RPBE": 3.0}, "bulk_metal_cohesive_energy_eV": {"PBEsol": 8.93, "r²SCAN+rVV10": 8.31, "RPBE": 7.48}, "clean_slab_in_PBEsol": {"work_function_eV": 4.47}, "other_runs": "Those of the lone adatom, the clean slab and the other references are in this pair's record of two atoms, and each smaller cluster's in its own.", "notes_on_the_results": {"doubts": ["The program questioned the state or energy of the lone adatom in PBEsol (unconfirmed_state), the flat cluster of 5 in PBEsol (unconfirmed_state), the heaped cluster of 5 in PBEsol (unconfirmed_state), the flat cluster in PBEsol (unconfirmed_state), the heaped cluster in PBEsol (unconfirmed_state) and the clean slab in PBEsol (unconfirmed_state).", "The clean slab is magnetic in PBEsol, r²SCAN+rVV10 and RPBE, which may be an artefact, and the energies there include whatever of that magnetism the metal quenches."]}, "run_times": ["search for a cluster's structures on the learned potential PET-MAD-S v1.6.0 (70 atoms): 378 s on 8 vCPUs (Intel Xeon).", "search for a cluster's structures on the learned potential PET-OMat-S v1.0.0 (70 atoms): 294 s on 8 vCPUs (Intel Xeon).", "PBEsol points of a first look at a cluster (first steps chosen on PET-MAD-S v1.6.0, corrected to them), in the DFT code, 6 runs (70 atoms): 213 to 594 s each on 8 vCPUs (AMD EPYC, AMD EPYC 9755, Intel Xeon).", "PBEsol points of a first look at a cluster (first steps chosen on PET-OMat-S v1.0.0, corrected to them), in the DFT code, 7 runs (70 atoms): 225 to 695 s each on 8 vCPUs (AMD EPYC, AMD EPYC 9755, Intel Xeon).", "PBEsol points that relax a cluster (first steps chosen on PET-MAD-S v1.6.0, corrected to them), in the DFT code, 3 runs (70 atoms): 267 to 308 s each on 8 vCPUs (AMD EPYC, AMD EPYC 9755).", "PBEsol points that relax a cluster (first steps chosen on PET-OMat-S v1.0.0, corrected to them), in the DFT code (70 atoms): 286 s on 8 vCPUs (AMD EPYC 9755).", "PBEsol points that relax a cluster, with the search for lower states (first steps chosen on PET-OMat-S v1.0.0, corrected to them), in the DFT code (70 atoms): 1,154 s on 16 vCPUs (AMD EPYC).", "PBEsol points that relax a cluster, with the search for lower states (first steps chosen on PET-MAD-S v1.6.0, corrected to them), in the DFT code, 2 runs (70 atoms): 2,257 to 2,620 s each on 16 vCPUs (Intel Xeon).", "r²SCAN+rVV10 points that relax a cluster, with the search for lower states (first steps chosen on PET-OMat-S v1.0.0, corrected to them), in the DFT code (70 atoms): 1,432 s on 16 vCPUs (AMD EPYC).", "RPBE points that relax a cluster, with the search for lower states (first steps chosen on PET-OMat-S v1.0.0, corrected to them), in the DFT code (70 atoms): 854 s on 16 vCPUs (AMD EPYC).", "PBEsol single points of a cluster lifted off its slab, with the search for lower states, in the DFT code, 2 runs (6 atoms): 116 to 313 s each on 8 vCPUs (Intel Xeon).", "r²SCAN+rVV10 points that relax a cluster, with the search for lower states (first steps chosen on PET-MAD-S v1.6.0, corrected to them), in the DFT code (70 atoms): 1,229 s on 16 vCPUs (AMD EPYC).", "RPBE points that relax a cluster, with the search for lower states (first steps chosen on PET-MAD-S v1.6.0, corrected to them), in the DFT code (70 atoms): 893 s on 16 vCPUs (Intel Xeon)."]}